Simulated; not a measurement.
{"formula": "BaPt4Si12", "space_group": "Im-3", "property": "Bader charges", "method": {"name": "r²SCAN, with Bader's analysis of the density", "program": "our DFT code", "known_error": "In our tests on over 100 crystals, our DFT code's and VASP's mean charges of an element differed by 0.01 e in the median, and by about 0.3 e at most, in perchlorates, where our DFT code's match a calculation with all the electrons."}, "notes": ["A Bader charge is not an oxidation state: in a salt it's usually smaller, and in an alloy it also counts how the atoms share the space.", "Our own script averages the atoms' charges, and gives any maximum of the density on a bond between two like atoms of a non-metal or metalloid to those atoms.", "Electrons between the atoms, as in an electride, count as an atom's unless the density has a maximum there.", "The values leave out spin–orbit coupling."], "structure": {"cell": {"a": 8.432}, "sites": [["Ba", "2a", 0, 0, 0], ["Pt", "8c", 0.25, 0.25, 0.25], ["Si", "24g", 0, 0.149, 0.3597]], "relaxed_in": "r²SCAN", "starting_structure": "a guess, made by putting other elements into another crystal's structure, and relaxing or resizing it with learned potentials"}, "values": {"mean_charges_e": {"Ba": 1.24, "Pt": -1.62, "Si": 0.44}, "mean_basin_volumes_Å3": {"Ba": 22.3, "Pt": 23.7, "Si": 15.2}}, "ground_state": {"method": "r²SCAN", "program": "our DFT code", "energy_above_hull_meV_per_atom": 81, "magnetic_order": "none"}, "run_times": {"this_property": ["Our DFT code, r²SCAN single point with Bader charges (17 atoms, 7×7×7 k-mesh): 33 s on 4 vCPUs (AMD EPYC)."]}}